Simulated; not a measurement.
{"subject": "a clean grain boundary", "material": "TaN (WC type)", "boundary": "(10-14) twin boundary", "method": "Plane-wave PAW DFT in our DFT code, at 0 K, without vibrations or spin–orbit coupling. The cell is a periodic bicrystal of 72 atoms, with two equivalent boundaries about 13 Å apart. r²SCAN relaxed its atoms (to 0.01 eV/Å, from a shaken start in place of the program's test for saddles) and its third vector, with the other two held at r²SCAN's bulk lattice. The boundary's energy is the bicrystal's excess over the perfect crystal, on the same k-points in the plane. The work of separation is the energy to part one boundary into two faces in the same repeat, so it has no plastic work and no larger reconstruction. The faces are as the cut leaves them, and may keep part of the boundary. r²SCAN relaxed the faces on a coarser mesh, and their energy is on the bicrystal's. The values in PBEsol and RPBE are single points on r²SCAN's structures, scaled evenly to each method's own bulk volume. The bicrystal's mesh has 104 k-points, a Gaussian smearing of 0.15 eV is extrapolated to none, and the smooth cutoff's middle is 510 eV in r²SCAN, 480 eV in PBEsol and 480 eV in RPBE. The search for lower electronic states was on for these energies.", "search": "Potentials only proposed the structures. 4,324 trials, many with annealing, varied the grains' slide and the boundary's number of atoms, in repeats of up to 2 coincidence cells, at the crystal's own composition. Most ran on the learned potential NEP89, and the learned potential PET-MAD ranked the best. The first two searches, which were independent, ended on the same energy. r²SCAN relaxed 4 candidates, and this is the lowest that ended soundly, or the simplest within 0.003 J/m² plus 0.7% of it. The cut is the weakest that the potential found among 62 flat and wavy ones, with the two weakest compared in r²SCAN.", "lab_check": "Our energies of conducting compounds' boundaries have no lab check, as we found no usable measurement.", "our_tests": "These are of samples from all our crystals. Of 62 boundaries searched again, about three times as long and from other seeds, 4 fell by 3 to 5% in energy and no other by over 1%. In 30, grains 1.7 times as thick changed the energy by 1.3% on average (at most 6.5%), and the excess volume by 0.03 Å (10% of its mean). Relaxing 13 again, with no symmetry and the program's own tolerances and test for saddles, left 12 within 0.5%, while one grain of the other transformed. On six, VASP's r²SCAN was within 3% of our DFT code's in the work of separation, and in the energy within 4%, or 0.003 J/m² for a twin of 0.02.", "doubts": ["Its work of separation is an upper bound, as a larger repeat or a further search may find a weaker cut.", "Some of these results are doubtful; see the notes after them."], "geometry": {"relation": "The upper grain is the lower one turned by 180° about the boundary's normal.", "disorientation_deg": 67, "lower_grain's_directions": {"x": "[1-210]", "y": "[20-2-1]"}, "r²SCAN_lattice_constants_A": [2.937, 2.937, 2.885], "in_series": ["twins by 180° on planes through [1-210], at 32° (twice the plane's angle to (0001))", "twins by 180° about the boundary's normal"]}, "boundary_energy_J_m2": {"r²SCAN": 2.403, "PBEsol": 2.438, "RPBE": 2.013}, "work_of_separation_J_m2": {"r²SCAN": 4.52, "PBEsol": 4.71, "RPBE": 3.63}, "agreement": "The methods agree on the sign of the boundary's energy, and span 18% of r²SCAN's value. The methods agree on the sign of the work of separation, and span 24% of r²SCAN's value.", "r²SCAN_plain_faces": {"about": "r²SCAN relaxed the perfect crystal's slab, 14 Å thick or more and in its smallest repeat, at the flat cut on this plane that the potential found weakest. Where the grains' planes differ, it's the mean of their two slabs. They weren't rebuilt, and here lie well above the faces that the boundary's own cut leaves. The work to those faces is the work of that cleaving less the boundary's energy.", "work_of_cleaving_the_perfect_crystal_J_m2": 7.7, "work_of_separation_to_those_faces_J_m2": 5.3}, "r²SCAN_form": {"about": "A bond joins unlike atoms within 2.78 Å, so any between like atoms go uncounted. An atom is disturbed if its nearest shells, of twelve or more atoms, lie, as a root mean square, over a tenth of the shortest bond from their places in either grain. A hole's radius is the distance from its middle to the nearest nucleus. Counts are for one boundary.", "excess_volume_A3_per_A2": 0.26, "repeat_in_coincidence_cells": 1, "repeat's_area_A2": 31.0, "the_boundary's_plane_is": "no mirror or glide plane", "disturbed_atoms_per_nm2": 61.2, "net_bonds_missing_per_nm2": 19.3, "bonds_cut_in_separation_per_nm2": 16.1, "shortest_distances_A": {"bicrystal": {"N–N": 2.55, "N–Ta": 2.01, "Ta–Ta": 2.81}, "bulk": {"N–N": 2.88, "N–Ta": 2.23, "Ta–Ta": 2.88}}, "roomiest_hole's_radius_A": {"bicrystal": 2.05, "bulk": 1.84}}, "r²SCAN_sites": {"about": "The 12 most disturbed of the boundary's unlike sites, and then the bulk's.", "columns": ["element", "height_over_the_boundary_A", "in_each_repeat", "bonds", "shortest_bond_A", "mean_bond_A", "voronoi_volume_A3", "bader_charge_e"], "rows": [["N", 0.13, 1, 5, 2.11, 2.15, 10.7, -1.64], ["Ta", 0.18, 1, 4, 2.01, 2.04, 11.5, 1.56], ["Ta", 0.13, 1, 7, 2.15, 2.29, 10.8, 2.32], ["Ta", -1.0, 1, 5, 2.11, 2.16, 11.4, 1.49], ["N", 0.69, 1, 5, 2.01, 2.13, 11.5, -1.68], ["N", -1.1, 1, 6, 2.08, 2.3, 11.6, -1.72], ["N", 1.47, 1, 5, 2.04, 2.09, 10.2, -1.72], ["Ta", -1.49, 1, 4, 2.21, 2.25, 13.7, 1.27], ["Ta", 1.38, 1, 5, 2.09, 2.23, 12.1, 1.58], ["N", 1.84, 1, 5, 2.15, 2.23, 11.5, -1.64], ["N", -1.97, 1, 5, 2.11, 2.15, 10.6, -1.63], ["Ta", -2.25, 1, 5, 2.22, 2.25, 12.3, 1.27], ["Ta", "bulk", null, 6, 2.23, 2.23, 10.8, 1.66], ["N", "bulk", null, 6, 2.23, 2.23, 10.8, -1.66]]}, "r²SCAN_other_forms": [{"repeat_in_coincidence_cells": 2, "boundary_energy_J_m2": 2.632, "excess_volume_A3_per_A2": 0.37}, {"repeat_in_coincidence_cells": 1, "boundary_energy_J_m2": 2.656, "excess_volume_A3_per_A2": 0.32}], "r²SCAN_structure": {"about": "The relaxed bicrystal, in Cartesian Å. One boundary lies at z = 12.75, and the other at about 0.", "cell": [[2.937, 0.0, 0.0], [0.0, 10.573, 0.0], [0.0, 0.0, 25.499]], "atoms": ["Ta 1.47 10.27 0.13", "N 0.00 1.27 0.13", "Ta 0.00 7.02 0.18", "N 0.00 5.07 0.69", "Ta 0.00 3.10 1.38", "N 1.47 7.61 1.47", "N 0.00 9.95 1.84", "Ta 1.47 5.54 2.22", "N 1.47 2.03 2.69", "Ta 0.00 8.07 2.89", "N 0.00 4.41 3.37", "Ta 1.47 10.56 3.38", "N 1.47 6.85 4.06", "Ta 0.00 2.40 4.21", "N 0.00 9.34 4.65", "Ta 1.47 4.84 4.97", "N 1.47 1.19 5.36", "Ta 0.00 7.30 5.63", "N 0.00 3.63 6.11", "Ta 1.47 9.76 6.25", "N 1.47 6.08 6.80", "Ta 0.00 1.62 6.99", "N 0.00 8.55 7.42", "Ta 1.47 4.06 7.73", "N 1.47 0.42 8.13", "Ta 0.00 6.51 8.40", "N 0.00 2.85 8.88", "Ta 1.47 8.98 9.01", "N 1.47 5.32 9.60", "Ta 0.00 0.81 9.78", "N 0.00 7.79 10.17", "Ta 1.47 3.24 10.50", "N 1.47 10.24 10.78", "Ta 0.00 5.87 11.26", "N 0.00 1.92 11.65", "Ta 1.47 8.30 11.75", "Ta 1.47 0.30 12.88", "N 0.00 9.30 12.88", "Ta 0.00 3.56 12.93", "N 0.00 5.50 13.44", "Ta 0.00 7.47 14.13", "N 1.47 2.97 14.22", "N 0.00 0.62 14.59", "Ta 1.47 5.03 14.97", "N 1.47 8.55 15.44", "Ta 0.00 2.50 15.64", "N 0.00 6.17 16.11", "Ta 1.47 0.01 16.13", "N 1.47 3.73 16.81", "Ta 0.00 8.17 16.96", "N 0.00 1.23 17.40", "Ta 1.47 5.74 17.72", "N 1.47 9.38 18.11", "Ta 0.00 3.28 18.38", "N 0.00 6.94 18.86", "Ta 1.47 0.81 18.99", "N 1.47 4.49 19.55", "Ta 0.00 8.96 19.74", "N 0.00 2.03 20.17", "Ta 1.47 6.51 20.48", "N 1.47 10.16 20.88", "Ta 0.00 4.07 21.15", "N 0.00 7.72 21.63", "Ta 1.47 1.60 21.76", "N 1.47 5.26 22.35", "Ta 0.00 9.76 22.53", "N 0.00 2.78 22.92", "Ta 1.47 7.34 23.25", "N 1.47 0.34 23.53", "Ta 0.00 4.71 24.01", "N 0.00 8.66 24.40", "Ta 1.47 2.27 24.50"]}, "notes_on_the_results": {"doubts": ["Few or none of the search's random starts led straight to this form, so a lower one may well exist.", "In r²SCAN, PBEsol and RPBE the cleaved cell is spin-polarised."]}, "run_times": ["search for the boundary's low forms, on the learned potential NEP89 (in LAMMPS) and the learned potential PET-MAD, 4 runs: 734 to 1,039 s each on 16 vCPUs (AMD EPYC, Intel Xeon).", "r²SCAN relaxation of the bulk, in our DFT code (2 atoms): 33 s on 16 vCPUs (AMD EPYC).", "r²SCAN relaxation of one form of the boundary, with single points of it and of the perfect crystal, in our DFT code (144 atoms): 534 s on 32 vCPUs (AMD EPYC).", "r²SCAN relaxation of one form of the boundary, with single points of it and of the perfect crystal, in our DFT code, 3 runs (68 to 72 atoms): 345 to 767 s each on 16 vCPUs (AMD EPYC, Intel Xeon).", "r²SCAN single points of the bicrystal and the perfect crystal, in our DFT code, 2 runs (34 to 72 atoms): 822 to 3,253 s each on 16 vCPUs (AMD EPYC, Intel Xeon).", "search for the weakest cut, on the learned potential PET-MAD (72 atoms): 68 s on 16 vCPUs (AMD EPYC).", "r²SCAN relaxation and single point of the cleaved cell, in our DFT code, 3 runs (42 to 72 atoms): 3,006 to 7,633 s each on 16 vCPUs (AMD EPYC, Intel Xeon 6975P-C).", "PBEsol relaxation of the bulk, in our DFT code (2 atoms): 27 s on 16 vCPUs (AMD EPYC).", "PBEsol single points of the bicrystal and the perfect crystal, in our DFT code (72 atoms): 641 s on 16 vCPUs (AMD EPYC).", "PBEsol single point of the cleaved cell, in our DFT code (72 atoms): 966 s on 16 vCPUs (AMD EPYC).", "RPBE relaxation of the bulk, in our DFT code (2 atoms): 26 s on 16 vCPUs (AMD EPYC).", "RPBE single points of the bicrystal and the perfect crystal, in our DFT code (72 atoms): 461 s on 16 vCPUs (AMD EPYC).", "RPBE single point of the cleaved cell, in our DFT code (72 atoms): 2,501 s on 16 vCPUs (Intel Xeon).", "r²SCAN single points of the bicrystal and the perfect crystal, in our DFT code (144 atoms): 6,565 s on 32 vCPUs (Intel Xeon).", "search for the perfect crystal's weakest flat cut, on the learned potential PET-MAD (42 atoms): 23 s on 8 vCPUs (AMD EPYC)."]}